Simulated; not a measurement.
{"material": "I4₁/a NbO₂(100) on Pnnm FeSe₂(001)", "family": "junctions of semiconductors and insulators", "design": {"substrate": "FeSe2", "film": "NbO2", "fit": 1}, "method": "One abrupt interface between two stoichiometric slabs in vacuum, at 0 K, with the film strained to the substrate. Indices are on the axes of each space group's standard setting. Each crystal was relaxed beforehand in r²SCAN+rVV10 in VASP. The learned potential PET-MAD ranked its faces and endings, and with D3 chose the arrangement, and but for magnetic metals and some other magnets set the film's thinning and inner displacements and each slab's far face, which DFT holds as they are. r²SCAN+rVV10 in our DFT code (PAW, 480 eV, dipole correction) relaxed up to 6 Å on each side of the interface, and the same atoms of each slab alone, for up to three pairs of endings. The values are those of the pair with the highest work of separation less the cost of its two cuts, which is the potential's less what the bare slabs gain in DFT. Band edges are those of the unstrained bulk crystals in HSE06, plus any spin–orbit shift, lined up by the atoms' potentials in each slab's middle, and followed to the interface along any field there. The spin–orbit shifts of FeSe₂ and NbO₂ are from r²SCAN in VASP.", "check_against_measurements": {"summary": "The valence offsets were compared with published measurements on 103 pairs, whatever face was measured, and the conduction offsets on 40, many of them derived from measured gaps. They were 0.91 and 0.93 eV off (root mean square). Half of the valence offsets were within 0.38 eV, but 19 missed by over 1 eV, and the worst by 3.9 eV. Sorted afterwards, those with a face that is said to be made neutral by a partly filled plane, or with a warning of a field, did no better than predicting no change, and those with a gap of over 6 eV were about 1.2 eV off. The work and the dipole are unchecked. About a fifth of the library was added after this comparison: most of its magnets, ordered alloys and semimetals, every crystal of over 24 atoms, and those with Pr, Nd or a noble gas.", "properties": {"valence offset": {"bar": "missed, with a mean error in a change of 0.92 eV, against a bar of 0.35 and 1.76 for predicting no change", "least_change_taken_as_resolved": "0.95 eV"}, "conduction offset": {"bar": "missed, with a mean error in a change of 0.70 eV, against a bar of 0.35 and 1.42 for predicting no change", "least_change_taken_as_resolved": "0.95 eV"}}}, "known_limit": "Our DFT code often warns that a k-mesh, which is shifted off Γ, lacks the crystal's symmetry. For 107 bulk crystals with that warning, the HSE06 gaps were within 0.1 eV of VASP's. Its effect on the slabs is untested.", "warnings": ["Only those faces of NbO₂ that have small cells were tried, so it may have one of lower energy.", "Nothing tests how far the two crystals would react in time, or whether this interface could be grown. Other faces, endings or oxygen contents can give very different values."], "caution": "Some of these results are doubtful; see the notes after them.", "substrate": {"formula": "FeSe2", "space_group": "Pnnm", "lattice_lengths_A": [4.77, 5.745, 3.572], "face": "(001)", "cells_in_the_ending": 1, "outer_planes_before_relaxing": "FeSe₂, FeSe₂ at 1.8 Å", "on_the_relaxed_bare_face": "each element's outermost atom lies at a depth of 0.0 Å for Se and 0.3 Å for Fe", "hse06_gap_eV": 1.55, "r2scan_rvv10_gap_without_spin_orbit_coupling_eV": 0.79, "spin_orbit_coupling_included": true, "bare_ionisation_energy_eV": 5.61, "bare_electron_affinity_eV": 4.06}, "film": {"formula": "NbO2", "space_group": "I4_1/a", "lattice_lengths_A": [13.685, 13.685, 5.986], "face": "(100)", "cells_in_the_ending": 1, "outer_planes_before_relaxing": "O₄, Nb₈O₈ at 1.5 Å, O₄ at 3.0 Å", "on_the_relaxed_bare_face": "each element's outermost atom lies at a depth of 0.0 Å for O and 1.2 Å for Nb", "note": "The lattice lengths are the unstrained crystal's, and the bare levels the strained film's.", "hse06_gap_eV": 1.51, "r2scan_rvv10_gap_without_spin_orbit_coupling_eV": 0.72, "spin_orbit_coupling_included": true, "bare_ionisation_energy_eV": 4.73, "bare_electron_affinity_eV": 3.22}, "fit": "1 cell of NbO₂(100) on 3 of FeSe₂(001), with [001] along [010], in 82.2 Å² and 309 atoms; the film is strained by +4.6% and −4.0% in the plane and +0.6% along its normal", "values": {"valence_offset_eV": -0.02, "conduction_offset_eV": -0.06, "work_of_separation_J_per_m2": 0.58, "shortest_distance_across_A": 1.95, "interface_dipole_eV": -0.9, "alignment": "between types I and II, as the two valence edges are nearly level"}, "standard_errors": {}, "definitions": {"valence_offset_eV": "The film's valence edge less the substrate's.", "conduction_offset_eV": "The film's conduction edge less the substrate's.", "work_of_separation_J_per_m2": "The energy to part the interface into two relaxed slabs, with the film still strained.", "shortest_distance_across_A": "The shortest distance between an atom of the substrate and one of the film.", "interface_dipole_eV": "How far joining raises the film's levels against the substrate's, from where a common vacuum level puts them."}, "search": ["the learned potential PET-MAD, with D3's dispersion, relaxed 32 placings of 2 pairs of endings, and has a work of separation of 0.67 J/m² for this one", "FeSe₂ ends, before relaxing and in one cell of its face, in FeSe₂, FeSe₂ at 1.8 Å", "NbO₂ ends, before relaxing and in one cell of its face, in O₄, Nb₈O₈ at 1.5 Å, O₄ at 3.0 Å"], "other_endings": ["in the same DFT with NbO₂ ending in another arrangement of the same planes, which ranks 0.06 J/m² behind: valence offset +0.08 eV, conduction offset +0.04 eV, dipole −0.80 eV and work of separation 0.51 J/m², with a bare ionisation energy of 4.74 eV for NbO₂ and O–Fe nearest across (its joined cell's furthest atom, of Se, moved 0.78 Å; less sure, for a field in a slab, next to no gap in the joined cell and states deep in a bare slab's gap)"], "bonding": "shortest distance across 1.95 Å (O–Fe, the film's atom first); contacts within 1.17 times their covalent radii and 0.7 Å of both atoms' shortest: O–Fe 2.4 per nm² at 1.95–2.05 Å, O–Se 1.2 per nm² at 2.09 Å, Nb–Se 7.3 per nm² at 2.69–3.16 Å, Nb–Fe 1.2 per nm² at 3.28 Å", "structure": {"cell_A": [[0.0, 5.745, 0.0], [-14.311, 0.0, 0.0], [0.0, 0.0, 64.0]], "symbols": "Fe Se Se Fe Se Se Fe Se Se Fe Se Se Fe Se Se Fe Se Se Fe Se Se Fe Se Se Fe Se Se Fe Se Se Fe Se Se Fe Se Se Fe Se Se Fe Se Se Fe Se Se Fe Se Se Fe Se Se Fe Se Se Fe Se Se Fe Se Se Fe Se Se Fe Se Se Fe Se Se Fe Se Se Fe Se Se Fe Se Se Fe Se Se Fe Se Se Fe Se Se Fe Se Se Fe Se Se Fe Se Se Fe Se Se Fe Se Se Fe Se Se Fe Se Se Fe Se Se Fe Se Se Fe Se Se O O O O Nb Nb O O Nb Nb O O Nb Nb O O O O Nb Nb O O O O O O O O Nb Nb O O O O Nb Nb O O Nb Nb O O Nb Nb O O O O O O O O Nb Nb O O Nb Nb O O Nb Nb O O O O Nb Nb O O O O O O O O Nb Nb O O O O Nb Nb O O Nb Nb O O Nb Nb O O O O O O O O Nb Nb Nb Nb O O O O Nb Nb O O O O Nb Nb O O O O O O O O Nb Nb O O O O Nb Nb O O Nb Nb O O Nb Nb O O O O O O O O Nb Nb O O Nb Nb O O Nb Nb O O O O Nb Nb O O O O O O O O Nb Nb O O O O Nb Nb O O Nb Nb O O Nb Nb O O O O", "substrate_atoms": 117, "positions_from_the_learned_potential_A": [[-9.54, 5.74, 7.41], [-5.73, 3.68, 7.11], [-8.58, 2.06, 7.12], [-7.15, 2.87, 8.9], [-8.15, 4.96, 8.97], [-6.16, 0.78, 8.97], [-9.54, 5.74, 10.72], [-5.79, 3.62, 10.7], [-8.52, 2.13, 10.7], [-7.16, 2.87, 12.49], [-8.17, 4.99, 12.49], [-6.14, 0.75, 12.49], [-9.54, 0.0, 14.28], [-5.79, 3.62, 14.28], [-8.52, 2.12, 14.28], [-7.16, 2.87, 16.06], [-8.17, 4.99, 16.06], [-6.14, 0.75, 16.06], [-9.54, 0.0, 17.85], [-5.79, 3.62, 17.85], [-8.52, 2.12, 17.85], [-7.16, 2.87, 19.64], [-8.17, 4.99, 19.64], [-6.14, 0.75, 19.64], [-9.54, 0.0, 21.42], [-5.79, 3.62, 21.42], [-8.52, 2.12, 21.42], [-7.16, 2.87, 23.21], [-8.17, 4.99, 23.21], [-6.14, 0.75, 23.21], [-9.54, 5.74, 24.98], [-5.78, 3.61, 25.01], [-8.52, 2.12, 24.95], [-7.19, 2.82, 26.79], [-8.21, 4.94, 26.76], [-6.2, 0.73, 26.76], [-9.51, 5.71, 28.46], [-5.72, 3.64, 28.61], [-8.81, 2.03, 28.1], [-4.77, 5.74, 7.41], [-0.96, 3.68, 7.11], [-3.81, 2.06, 7.12], [-2.38, 2.87, 8.9], [-3.38, 4.96, 8.97], [-1.39, 0.78, 8.97], [-4.77, 5.74, 10.72], [-1.02, 3.62, 10.7], [-3.75, 2.13, 10.7], [-2.39, 2.87, 12.49], [-3.4, 4.99, 12.49], [-1.37, 0.75, 12.49], [-4.77, 0.0, 14.28], [-1.02, 3.62, 14.28], [-3.75, 2.12, 14.28], [-2.39, 2.87, 16.06], [-3.4, 4.99, 16.06], [-1.37, 0.75, 16.06], [-4.77, 0.0, 17.85], [-1.02, 3.62, 17.85], [-3.75, 2.12, 17.85], [-2.39, 2.87, 19.64], [-3.4, 4.99, 19.64], [-1.37, 0.75, 19.64], [-4.77, 0.0, 21.42], [-1.02, 3.62, 21.42], [-3.75, 2.12, 21.42], [-2.39, 2.87, 23.21], [-3.4, 4.99, 23.21], [-1.37, 0.75, 23.21], [-4.77, 5.73, 25.02], [-1.02, 3.62, 24.98], [-3.75, 2.11, 25.02], [-2.35, 2.87, 26.8], [-3.35, 4.96, 26.76], [-1.33, 0.77, 26.76], [-4.77, 5.7, 28.29], [-0.88, 3.74, 28.35], [-3.84, 1.97, 28.61], [-14.31, 5.74, 7.41], [-10.5, 3.68, 7.11], [-13.35, 2.06, 7.12], [-11.92, 2.87, 8.9], [-12.92, 4.96, 8.97], [-10.93, 0.78, 8.97], [-14.31, 5.74, 10.72], [-10.56, 3.62, 10.7], [-13.29, 2.13, 10.7], [-11.93, 2.87, 12.49], [-12.94, 4.99, 12.49], [-10.91, 0.75, 12.49], [0.0, 0.0, 14.28], [-10.56, 3.62, 14.28], [-13.29, 2.12, 14.28], [-11.93, 2.87, 16.06], [-12.94, 4.99, 16.06], [-10.91, 0.75, 16.06], [0.0, 0.0, 17.85], [-10.56, 3.62, 17.85], [-13.29, 2.12, 17.85], [-11.93, 2.87, 19.64], [-12.94, 4.99, 19.64], [-10.91, 0.75, 19.64], [0.0, 0.0, 21.42], [-10.56, 3.62, 21.42], [-13.29, 2.12, 21.42], [-11.93, 2.87, 23.21], [-12.94, 4.99, 23.21], [-10.91, 0.75, 23.21], [-0.0, 0.01, 24.98], [-10.58, 3.64, 25.02], [-13.29, 2.13, 25.01], [-11.96, 2.91, 26.82], [-12.94, 5.03, 26.72], [-10.92, 0.78, 26.75], [-14.29, 0.04, 28.42], [-10.87, 3.85, 28.8], [-13.26, 2.09, 28.61], [-11.93, 5.54, 56.88], [-4.77, 5.52, 56.89], [-11.93, 2.63, 56.88], [-4.77, 2.67, 56.87], [-1.19, 5.73, 55.43], [-8.35, 5.32, 55.43], [-2.55, 4.08, 55.76], [-9.71, 1.21, 55.75], [-11.63, 1.21, 55.63], [-4.47, 4.1, 55.64], [-6.99, 1.22, 55.77], [-14.14, 4.08, 55.77], [-12.21, 4.09, 55.7], [-5.06, 1.21, 55.7], [-6.87, 4.03, 55.82], [-14.02, 1.26, 55.81], [-2.67, 1.27, 55.84], [-9.84, 4.03, 55.83], [-8.35, 2.79, 55.26], [-1.19, 2.51, 55.26], [-11.93, 2.66, 54.24], [-4.77, 2.65, 54.24], [-11.93, 5.51, 54.25], [-4.78, 5.54, 54.26], [-1.23, 5.43, 53.6], [-8.38, 5.62, 53.6], [-1.21, 2.65, 53.43], [-8.36, 2.65, 53.42], [-4.8, 2.5, 52.11], [-11.96, 2.81, 52.11], [-10.35, 4.09, 52.1], [-3.2, 1.21, 52.11], [-6.39, 1.21, 52.1], [-13.55, 4.09, 52.1], [-1.13, 1.05, 52.01], [-8.28, 4.25, 52.01], [-6.25, 4.11, 52.12], [-13.41, 1.2, 52.12], [-1.34, 4.21, 51.99], [-8.5, 1.1, 51.99], [-10.51, 1.21, 52.13], [-3.35, 4.1, 52.13], [-11.96, 5.42, 51.93], [-4.8, 5.64, 51.92], [-1.22, 2.66, 50.65], [-8.35, 2.64, 50.65], [-1.21, 5.46, 50.48], [-8.37, 5.58, 50.49], [-4.76, 2.73, 50.13], [-11.92, 2.61, 50.13], [-4.75, 5.53, 49.96], [-11.92, 5.55, 49.97], [-8.3, 2.85, 48.71], [-1.16, 2.52, 48.71], [-9.8, 1.24, 48.6], [-2.65, 4.09, 48.58], [-4.57, 3.98, 48.57], [-11.71, 1.35, 48.57], [-13.98, 4.09, 48.59], [-6.81, 1.25, 48.6], [-4.86, 1.37, 48.58], [-12.03, 3.96, 48.58], [-13.9, 1.22, 48.59], [-6.74, 4.13, 48.59], [-9.92, 4.12, 48.59], [-2.76, 1.21, 48.59], [-1.15, 5.7, 48.49], [-8.31, 5.42, 48.49], [-4.77, 5.53, 47.19], [-11.91, 5.56, 47.19], [-4.78, 2.72, 47.02], [-11.9, 2.61, 47.02], [-8.35, 2.59, 46.71], [-1.22, 2.7, 46.71], [-8.36, 5.53, 46.54], [-1.21, 5.51, 46.54], [-11.97, 5.38, 45.24], [-4.8, 5.65, 45.24], [-3.2, 1.19, 45.14], [-10.36, 4.1, 45.14], [-13.54, 4.1, 45.14], [-6.38, 1.19, 45.14], [-8.25, 3.95, 45.15], [-1.07, 1.35, 45.15], [-13.45, 1.23, 45.14], [-6.31, 4.06, 45.13], [-8.54, 1.34, 45.16], [-1.4, 3.97, 45.16], [-3.32, 4.07, 45.14], [-10.47, 1.23, 45.14], [-4.82, 2.48, 45.03], [-11.95, 2.81, 45.02], [-8.38, 5.53, 43.76], [-1.2, 5.51, 43.76], [-8.37, 2.59, 43.59], [-1.22, 2.7, 43.6], [-11.91, 5.6, 43.25], [-4.76, 5.48, 43.24], [-11.91, 2.66, 43.08], [-4.76, 2.68, 43.08], [-1.14, 5.72, 41.82], [-8.32, 5.39, 41.83], [-11.72, 1.11, 41.69], [-4.56, 4.22, 41.69], [-2.64, 4.12, 41.71], [-9.8, 1.22, 41.7], [-6.82, 1.22, 41.71], [-13.97, 4.12, 41.72], [-12.01, 4.24, 41.69], [-4.88, 1.09, 41.69], [-6.74, 4.09, 41.7], [-13.89, 1.25, 41.71], [-2.76, 1.25, 41.71], [-9.92, 4.09, 41.71], [-8.3, 2.82, 41.61], [-1.16, 2.55, 41.61], [-11.92, 2.66, 40.31], [-4.76, 2.68, 40.3], [-11.93, 5.59, 40.13], [-4.75, 5.49, 40.14], [-1.2, 5.47, 39.83], [-8.38, 5.57, 39.82], [-1.2, 2.66, 39.66], [-8.36, 2.64, 39.66], [-4.81, 2.51, 38.35], [-11.96, 2.78, 38.35], [-10.36, 4.07, 38.25], [-3.21, 1.23, 38.25], [-6.38, 1.22, 38.26], [-13.54, 4.06, 38.25], [-1.1, 1.07, 38.27], [-8.23, 4.22, 38.27], [-6.29, 4.1, 38.25], [-13.46, 1.18, 38.24], [-1.38, 4.21, 38.27], [-8.55, 1.1, 38.27], [-10.48, 1.2, 38.25], [-3.31, 4.1, 38.26], [-11.97, 5.35, 38.14], [-4.8, 5.69, 38.13], [-1.22, 2.66, 36.88], [-8.35, 2.64, 36.88], [-1.21, 5.46, 36.71], [-8.37, 5.58, 36.72], [-4.76, 2.73, 36.36], [-11.92, 2.61, 36.36], [-4.75, 5.53, 36.19], [-11.92, 5.55, 36.2], [-8.33, 2.78, 34.9], [-1.17, 2.53, 34.89], [-9.83, 1.22, 34.82], [-2.67, 4.09, 34.83], [-4.62, 3.98, 34.79], [-11.77, 1.36, 34.78], [-13.99, 4.09, 34.84], [-6.84, 1.23, 34.84], [-4.87, 1.38, 34.81], [-12.03, 3.93, 34.8], [-13.89, 1.2, 34.76], [-6.73, 4.09, 34.8], [-9.92, 4.1, 34.82], [-2.77, 1.21, 34.81], [-1.18, 5.67, 34.77], [-8.32, 5.38, 34.79], [-4.79, 5.57, 33.43], [-11.92, 5.49, 33.39], [-4.73, 2.67, 33.22], [-11.89, 2.67, 33.22], [-8.37, 2.49, 32.86], [-1.17, 2.86, 32.87], [-8.38, 5.72, 32.83], [-1.26, 5.33, 32.79], [-11.85, 5.37, 31.51], [-4.7, 5.68, 31.52], [-3.18, 1.19, 31.65], [-10.29, 4.09, 31.65], [-13.48, 4.13, 31.25], [-6.33, 1.18, 31.27], [-8.1, 4.08, 31.74], [-0.87, 1.24, 31.83], [-13.28, 1.25, 31.55], [-6.19, 4.08, 31.61], [-8.46, 1.2, 31.23], [-1.32, 4.12, 31.12], [-3.32, 4.15, 31.15], [-10.49, 1.18, 31.12], [-4.72, 2.48, 31.23], [-11.87, 2.86, 31.13], [-8.35, 5.35, 30.18], [-1.02, 0.03, 30.2], [-8.24, 2.8, 30.3], [-1.35, 2.38, 30.41]], "relaxed_positions_A": [[-9.54, 5.74, 7.41], [-5.73, 3.68, 7.11], [-8.58, 2.06, 7.12], [-7.15, 2.87, 8.9], [-8.15, 4.96, 8.97], [-6.16, 0.78, 8.97], [-9.54, 5.74, 10.72], [-5.79, 3.62, 10.7], [-8.52, 2.13, 10.7], [-7.16, 2.87, 12.49], [-8.17, 4.99, 12.49], [-6.14, 0.75, 12.49], [-9.54, 0.0, 14.28], [-5.79, 3.62, 14.28], [-8.52, 2.12, 14.28], [-7.16, 2.87, 16.06], [-8.17, 4.99, 16.06], [-6.14, 0.75, 16.06], [-9.54, 0.0, 17.85], [-5.79, 3.62, 17.85], [-8.52, 2.12, 17.85], [-7.16, 2.87, 19.64], [-8.17, 4.99, 19.64], [-6.14, 0.75, 19.64], [-9.54, 0.0, 21.42], [-5.79, 3.62, 21.42], [-8.52, 2.12, 21.42], [-7.16, 2.87, 23.21], [-8.17, 4.99, 23.21], [-6.14, 0.75, 23.21], [-9.54, 5.75, 24.98], [-5.78, 3.62, 25.0], [-8.53, 2.13, 24.96], [-7.18, 2.85, 26.78], [-8.22, 4.98, 26.77], [-6.18, 0.75, 26.75], [-9.5, 5.78, 28.48], [-5.76, 3.69, 28.59], [-8.78, 2.12, 28.16], [-4.77, 5.74, 7.41], [-0.96, 3.68, 7.11], [-3.81, 2.06, 7.12], [-2.38, 2.87, 8.9], [-3.38, 4.96, 8.97], [-1.39, 0.78, 8.97], [-4.77, 5.74, 10.72], [-1.02, 3.62, 10.7], [-3.75, 2.13, 10.7], [-2.39, 2.87, 12.49], [-3.4, 4.99, 12.49], [-1.37, 0.75, 12.49], [-4.77, 0.0, 14.28], [-1.02, 3.62, 14.28], [-3.75, 2.12, 14.28], [-2.39, 2.87, 16.06], [-3.4, 4.99, 16.06], [-1.37, 0.75, 16.06], [-4.77, 0.0, 17.85], [-1.02, 3.62, 17.85], [-3.75, 2.12, 17.85], [-2.39, 2.87, 19.64], [-3.4, 4.99, 19.64], [-1.37, 0.75, 19.64], [-4.77, 0.0, 21.42], [-1.02, 3.62, 21.42], [-3.75, 2.12, 21.42], [-2.39, 2.87, 23.21], [-3.4, 4.99, 23.21], [-1.37, 0.75, 23.21], [-4.77, 5.74, 25.01], [-1.01, 3.62, 24.98], [-3.74, 2.11, 25.01], [-2.34, 2.85, 26.79], [-3.35, 4.96, 26.74], [-1.31, 0.77, 26.75], [-4.77, 5.69, 28.26], [-0.93, 3.74, 28.39], [-3.76, 1.91, 28.63], [-14.31, 5.74, 7.41], [-10.5, 3.68, 7.11], [-13.35, 2.06, 7.12], [-11.92, 2.87, 8.9], [-12.92, 4.96, 8.97], [-10.93, 0.78, 8.97], [-14.31, 5.74, 10.72], [-10.56, 3.62, 10.7], [-13.29, 2.13, 10.7], [-11.93, 2.87, 12.49], [-12.94, 4.99, 12.49], [-10.91, 0.75, 12.49], [0.0, 0.0, 14.28], [-10.56, 3.62, 14.28], [-13.29, 2.12, 14.28], [-11.93, 2.87, 16.06], [-12.94, 4.99, 16.06], [-10.91, 0.75, 16.06], [0.0, 0.0, 17.85], [-10.56, 3.62, 17.85], [-13.29, 2.12, 17.85], [-11.93, 2.87, 19.64], [-12.94, 4.99, 19.64], [-10.91, 0.75, 19.64], [0.0, 0.0, 21.42], [-10.56, 3.62, 21.42], [-13.29, 2.12, 21.42], [-11.93, 2.87, 23.21], [-12.94, 4.99, 23.21], [-10.91, 0.75, 23.21], [0.0, 0.01, 24.97], [-10.58, 3.64, 25.02], [-13.28, 2.13, 25.0], [-11.97, 2.92, 26.82], [-12.96, 5.03, 26.73], [-10.92, 0.78, 26.75], [-14.29, 0.02, 28.43], [-10.96, 3.94, 28.86], [-13.22, 2.05, 28.67], [-11.95, 5.46, 56.91], [-4.79, 5.44, 56.91], [-11.96, 2.56, 56.9], [-4.8, 2.59, 56.9], [-1.22, 5.65, 55.46], [-8.38, 5.24, 55.46], [-2.58, 4.0, 55.78], [-9.74, 1.14, 55.78], [-11.66, 1.13, 55.66], [-4.5, 4.02, 55.67], [-7.02, 1.14, 55.79], [-14.17, 4.0, 55.79], [-12.24, 4.01, 55.73], [-5.09, 1.13, 55.72], [-6.9, 3.96, 55.85], [-14.04, 1.19, 55.83], [-2.7, 1.19, 55.86], [-9.87, 3.96, 55.85], [-8.38, 2.71, 55.28], [-1.22, 2.44, 55.28], [-11.96, 2.58, 54.26], [-4.79, 2.57, 54.26], [-11.96, 5.43, 54.27], [-4.81, 5.46, 54.28], [-1.25, 5.35, 53.62], [-8.4, 5.54, 53.63], [-1.24, 2.58, 53.45], [-8.39, 2.58, 53.45], [-4.83, 2.43, 52.13], [-11.99, 2.73, 52.13], [-10.38, 4.01, 52.13], [-3.23, 1.13, 52.13], [-6.41, 1.13, 52.12], [-13.57, 4.01, 52.12], [-1.16, 0.97, 52.03], [-8.31, 4.17, 52.03], [-6.28, 4.03, 52.15], [-13.44, 1.12, 52.15], [-1.37, 4.13, 52.02], [-8.53, 1.02, 52.02], [-10.54, 1.14, 52.16], [-3.38, 4.02, 52.16], [-11.98, 5.34, 51.95], [-4.83, 5.56, 51.94], [-1.25, 2.58, 50.67], [-8.38, 2.56, 50.67], [-1.24, 5.39, 50.5], [-8.4, 5.5, 50.51], [-4.78, 2.65, 50.16], [-11.95, 2.53, 50.15], [-4.78, 5.45, 49.99], [-11.94, 5.47, 49.99], [-8.32, 2.77, 48.73], [-1.19, 2.44, 48.73], [-9.82, 1.17, 48.62], [-2.68, 4.01, 48.61], [-4.6, 3.91, 48.6], [-11.74, 1.27, 48.6], [-14.01, 4.01, 48.61], [-6.84, 1.17, 48.63], [-4.88, 1.29, 48.6], [-12.06, 3.88, 48.6], [-13.92, 1.14, 48.61], [-6.77, 4.05, 48.62], [-9.95, 4.04, 48.62], [-2.79, 1.14, 48.61], [-1.17, 5.62, 48.52], [-8.34, 5.34, 48.52], [-4.79, 5.45, 47.21], [-11.94, 5.48, 47.21], [-4.8, 2.64, 47.04], [-11.93, 2.54, 47.05], [-8.38, 2.52, 46.74], [-1.25, 2.62, 46.73], [-8.39, 5.46, 46.56], [-1.23, 5.43, 46.56], [-11.99, 5.3, 45.26], [-4.83, 5.57, 45.26], [-3.23, 1.12, 45.16], [-10.39, 4.02, 45.16], [-13.56, 4.02, 45.16], [-6.41, 1.11, 45.16], [-8.28, 3.87, 45.18], [-1.1, 1.27, 45.18], [-13.47, 1.15, 45.16], [-6.33, 3.98, 45.15], [-8.57, 1.26, 45.18], [-1.43, 3.89, 45.18], [-3.35, 3.99, 45.16], [-10.49, 1.15, 45.17], [-4.85, 2.4, 45.05], [-11.98, 2.74, 45.04], [-8.4, 5.45, 43.79], [-1.22, 5.43, 43.79], [-8.39, 2.51, 43.62], [-1.24, 2.63, 43.63], [-11.94, 5.52, 43.27], [-4.79, 5.4, 43.27], [-11.93, 2.58, 43.1], [-4.79, 2.6, 43.11], [-1.17, 5.64, 41.84], [-8.34, 5.31, 41.85], [-11.75, 1.03, 41.71], [-4.58, 4.14, 41.71], [-2.67, 4.04, 41.74], [-9.83, 1.14, 41.72], [-6.85, 1.14, 41.73], [-13.99, 4.05, 41.74], [-12.04, 4.17, 41.71], [-4.9, 1.01, 41.71], [-6.77, 4.01, 41.73], [-13.92, 1.18, 41.73], [-2.79, 1.17, 41.73], [-9.94, 4.01, 41.73], [-8.33, 2.75, 41.63], [-1.18, 2.47, 41.63], [-11.95, 2.58, 40.33], [-4.78, 2.61, 40.33], [-11.96, 5.51, 40.16], [-4.77, 5.41, 40.16], [-1.23, 5.39, 39.85], [-8.4, 5.49, 39.84], [-1.23, 2.58, 39.68], [-8.39, 2.56, 39.68], [-4.84, 2.43, 38.38], [-11.98, 2.7, 38.38], [-10.39, 3.99, 38.28], [-3.23, 1.15, 38.28], [-6.41, 1.15, 38.28], [-13.57, 3.98, 38.27], [-1.12, 1.0, 38.29], [-8.26, 4.15, 38.29], [-6.32, 4.02, 38.27], [-13.49, 1.11, 38.27], [-1.41, 4.13, 38.29], [-8.58, 1.02, 38.3], [-10.5, 1.12, 38.28], [-3.34, 4.02, 38.28], [-12.0, 5.27, 38.16], [-4.82, 5.61, 38.16], [-1.25, 2.58, 36.9], [-8.38, 2.56, 36.9], [-1.24, 5.39, 36.73], [-8.4, 5.5, 36.74], [-4.78, 2.65, 36.39], [-11.95, 2.53, 36.38], [-4.78, 5.45, 36.22], [-11.94, 5.47, 36.22], [-8.37, 2.69, 34.94], [-1.23, 2.45, 34.93], [-9.86, 1.11, 34.8], [-2.72, 4.01, 34.83], [-4.65, 3.91, 34.81], [-11.79, 1.28, 34.8], [-14.04, 4.02, 34.86], [-6.87, 1.12, 34.86], [-4.95, 1.3, 34.84], [-12.11, 3.87, 34.84], [-13.94, 1.13, 34.76], [-6.79, 3.98, 34.84], [-9.95, 3.99, 34.85], [-2.83, 1.14, 34.84], [-1.24, 5.59, 34.78], [-8.37, 5.26, 34.81], [-4.84, 5.48, 33.45], [-11.93, 5.41, 33.44], [-4.77, 2.6, 33.25], [-11.92, 2.62, 33.26], [-8.36, 2.49, 32.89], [-1.18, 2.78, 32.88], [-8.3, 5.51, 32.85], [-1.3, 5.3, 32.77], [-11.88, 5.31, 31.55], [-4.76, 5.58, 31.55], [-3.27, 1.11, 31.66], [-10.3, 4.02, 31.61], [-13.49, 4.06, 31.27], [-6.34, 1.1, 31.29], [-8.19, 4.0, 31.45], [-0.85, 1.2, 31.83], [-13.27, 1.17, 31.56], [-6.26, 4.01, 31.55], [-8.51, 1.14, 31.42], [-1.38, 4.07, 31.08], [-3.38, 4.1, 31.08], [-10.48, 1.1, 31.2], [-4.79, 2.43, 31.19], [-11.9, 2.77, 31.09], [-8.44, 5.37, 30.06], [-0.99, -0.03, 30.21], [-8.24, 2.56, 30.13], [-1.4, 2.31, 30.43]], "largest_force_eV_per_A": 0.055}, "notes_on_the_results": {"warnings": ["Alone, the slab of FeSe₂ has states deep in its gap, as a face that isn't fully reconstructed does. Its bare levels, the dipole and the work may therefore be far from a real surface's, and so may the line-up where the crystals hardly bond.", "Alone, the slab of NbO₂ has states deep in its gap, as a face that isn't fully reconstructed does. Its bare levels, the dipole and the work may therefore be far from a real surface's, and so may the line-up where the crystals hardly bond.", "The joined cell has next to no gap in r²SCAN, so the offsets depend on how the states there are filled.", "The comparison with measurements had no search of the whole zone, and took every spin–orbit shift from r²SCAN, so it doesn't test how the edges of FeSe₂ are found here."]}, "run_times": ["structure search with the learned potential PET-MAD and D3 (309 atoms): 1,244 s on 16 vCPUs (AMD EPYC).", "r²SCAN+rVV10 potentials and edges of a bulk crystal in our DFT code, 2 runs (6 to 48 atoms): 6 to 22 s each on 16 vCPUs (AMD EPYC).", "HSE06 band edges of a bulk crystal in our DFT code (6 atoms): 12 s on 16 vCPUs (AMD EPYC).", "HSE06 band edges of a bulk crystal in our DFT code (48 atoms): 22 s on 60 vCPUs (AMD EPYC).", "r²SCAN+rVV10 relaxation of a slab in our DFT code, 3 runs (309 atoms): 2,314 to 3,757 s each on 60 vCPUs (Intel Xeon).", "r²SCAN+rVV10 single point of a slab in our DFT code, 2 runs (309 atoms): 418 to 783 s each on 60 vCPUs (Intel Xeon).", "r²SCAN+rVV10 relaxation of a slab in our DFT code, 3 runs (117 to 192 atoms): 513 to 1,101 s each on 16 vCPUs (AMD EPYC, Intel Xeon).", "r²SCAN+rVV10 single point of a slab in our DFT code, 3 runs (117 to 192 atoms): 107 to 215 s each on 16 vCPUs (AMD EPYC, Intel Xeon).", "HSE06 band edges of FeSe₂, at listed points and over the zone, in our DFT code (6 atoms): 11 s on 16 vCPUs (AMD EPYC).", "HSE06 band edges of NbO₂, at listed points and over the zone, in our DFT code (48 atoms): 81 s on 16 vCPUs (AMD EPYC)."]}